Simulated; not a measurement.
{"reaction": "Rh(CH2CHCH2)(CO)2 + N2O → RhO(CH2CHCH2)(CO)2 + N2", "what": "Oxidation in the gas: N2O gives its O to the metal.", "abbreviations": {"CH2CHCH2": "allyl"}, "about": "One reaction of two uncharged molecules in the gas. The first is a precursor for atomic layer or chemical vapour deposition, a fragment of one or the product of its earlier exchanges, and the other a co-reactant, etchant, by-product or radical that it may meet. Such reactions run where doses overlap, and are only analogues of those on a surface. The reaction was listed by rule, so the same pair may react faster in another way, and its molecules may never have been made. Each is taken as a monomer, though some, such as BH3 and many of Al's, dimerise. Formulas show which atoms are joined, and no multiple bonds.", "method": {"program": "PySCF 2.15.1, in Gaussian basis sets with density fitting. Elements beyond Kr have scalar-relativistic core potentials, and lighter ones no relativity.", "search": "The learned potential OrbMol-v2 searched each molecule's shapes, conformers and spins. It sought the path from random guesses with the bonds half made, and by drawing the free molecules together, and followed each saddle down on both sides. Isomers of one complex are taken to interconvert freely.", "structures": "The lowest few forms of each molecule and the lowest path's saddles were relaxed in ωB97X-D3(BJ), in def2-TZVP with def2-SVP on C and H. So were that path's intermediates, and the reactants' complex and the deepest one where the potential binds them by over 34 kJ/mol, in one whole spin. That functional also gave the harmonic vibrations (by finite differences), the dipoles, the Mayer bond orders and the Hirshfeld charges, whose free atoms are spherical, spin-restricted Hartree–Fock ones.", "energies": "Single points on those structures in def2-TZVPD, with no counterpoise correction. ωB97M-V is the main method, and each molecule has the spin that is lowest in it. Open shells are unrestricted, and so is a singlet saddle, pair's complex or molecule with a partly filled d shell, where ωB97X-D3(BJ) finds that lower. Those states were tested for stability only in that functional, from which the others start. The d⁰ molecules of Cr, Ru and Os were tested too, unless a doubt says otherwise, but are taken as open shells only where all four functionals prefer that by 8 kJ/mol or more, since exact exchange favours it. Other singlet molecules are restricted and untested. r²SCAN has no exact exchange, and usually puts barriers too low. Spin–orbit coupling is left out, but for the levels of free O, OH and halogen atoms, which are from separate first-order PBE0 runs in our DFT code.", "CCSD(T)": "On restricted Hartree–Fock orbitals with a frozen core, in def2-TZVPP, plus MP2's change on going to def2-QZVPP. It isn't extrapolated to a complete basis. Transition metals' outer s and p shells, and the d shells of Ga to Br and In to I, are correlated in these valence bases with no counterpoise correction, which overbinds their saddles and complexes (by up to 26 kJ/mol, or 39%, in a few tests in MP2).", "thermal_terms": "Ideal gases at 1 bar, of rigid rotors with unscaled harmonic vibrations, each in one conformer. The entropy of modes under about 100 cm⁻¹ is damped by Grimme's formula. All the methods share these terms.", "rates": "Transition-state theory from the free reactants over each saddle, with Eckart's tunnelling. That is in series with their meeting, as hard spheres 5 Å across, and with the products' parting, by detailed balance with such a meeting (or for a single product, with its falling apart at kT/h). They're forward rates, in the limit of high pressure, with any complex in a steady state. An error of 10 kJ/mol changes one eightfold at 300 °C. The shared entropies' error can be tenfold too, and isn't in the spread."}, "known_errors": ["Against measurements on small molecules, ωB97M-V missed three of our five marks. Its reaction enthalpies are off by 7 kJ/mol on average (8%) in 27 cases with no transition metal, which passed, and by 20 (24%) in 14 with one, which missed. Its 16 rates of abstraction are off threefold on average, which passed. Its 12 other rates are off twentyfold, and their changes between like cases by 106%, which missed. The worst are its only two of transition metals: Ti(NMe2)4 with NH3 is ten million times too slow, for no known reason, and Fe(CO)4 with H2, which changes spin, 20,000 times too fast. Its 20 activation energies are off by 7 kJ/mol (42%), which missed. In that order CCSD(T), which lacks that Ti case, is off by 6%, 16%, elevenfold, eightfold and 21%. Four more cases have no calculated rate. Nearly all the rates are of silanes and germanes, and none is of Mo, W, Ru, Rh or Ir, nor of an exchange between centres, a silylation, an addition to an oxo or a transfer of O.", "In 47 random cases with a rate, most of them small, a separate search from other random starts gave one over ten times higher in 1 (2%), by 300,000 times, and over ten times lower in 2.", "DFT refines only the potential's lowest saddle for a stage, unless that fails. "], "molecules": {"Rh(CH2CHCH2)(CO)2": {"spin": "singlet", "charges_e": ["Rh +0.16"], "dipole_D": 2.03, "symmetry_number": 1}, "N2O": {"spin": "singlet", "reacting_bonds": ["N–O 1.18 Å, order 1.74"], "charges_e": ["N +0.22"], "dipole_D": 0.16, "symmetry_number": 1}, "RhO(CH2CHCH2)(CO)2": {"spin": "singlet", "other_spins_over_it_kJ_mol": {"triplet": {"ωB97M-V": 33.5, "PW6B95-D3(BJ)": 32.6, "PBE0-D3(BJ)": 24.3, "r²SCAN-D4": 25.2}}, "reacting_bonds": ["Rh–O 1.80 Å, order 1.38"], "charges_e": ["Rh +0.34"], "dipole_D": 5.25, "symmetry_number": 1}, "N2": {"spin": "singlet", "dipole_D": 0.0, "symmetry_number": 2}}, "reaction_enthalpy_at_298_K_kJ_mol": {"ωB97M-V": 23.5, "PW6B95-D3(BJ)": 46.8, "PBE0-D3(BJ)": 69.5, "r²SCAN-D4": 48.2, "CCSD(T)": -8.9, "range": "78.4 kJ/mol, 199% of their mean size", "signs": "differ"}, "of_which_zero_point_kJ_mol": -8.1, "reaction_entropy_at_298_K_J_mol_K": 4.6, "ωB97M-V_reaction_free_energy_at_1_bar_kJ_mol": {"100 °C": 22.0, "200 °C": 21.6, "300 °C": 21.1, "400 °C": 20.6}, "paths": [{"whole_spin": "singlet", "tries": 552, "path": "The lowest found. A lower one may exist.", "stages": [{"saddle_between": "the reactants' complex and the products' complex, by descents on the potential, whose saddle is like this one", "imaginary_mode_cm-1": "684i", "enthalpy_over_the_free_reactants_at_298_K_kJ_mol": {"ωB97M-V": 183.0, "PW6B95-D3(BJ)": 186.6, "PBE0-D3(BJ)": 199.6, "r²SCAN-D4": 167.0, "CCSD(T)": 162.4, "range": "37.2 kJ/mol, 21% of their mean size", "signs": "agree"}, "of_which_zero_point_kJ_mol": -7.5, "entropy_at_298_K_J_mol_K": -130.0, "parting": ["N–O 1.66 Å, order 0.51"], "forming": ["Rh–O 2.19 Å, order 0.55"], "charge_on_the_first_reactants_atoms_e": 0.23, "structure_Å": "Rh 0.00 0.00 0.00; C 1.28 -1.30 1.18; H 1.59 -0.56 1.92; H 0.94 -2.27 1.57; C 1.78 -1.24 -0.14; H 1.67 -2.13 -0.78; C 2.04 0.00 -0.76; H 2.27 0.02 -1.83; H 2.40 0.85 -0.16; C -0.64 1.37 -1.18; O -0.98 2.22 -1.85; C -1.54 -0.18 1.12; O -2.42 -0.25 1.84; N 0.52 3.83 2.88; N 0.84 2.93 2.34; O 0.61 1.62 1.34"}]}], "rates": {"°C": [100, 200, 300, 400], "log10_rate_constant_cm3_per_molecule_and_s": {"ωB97M-V": [-38.8, -33.3, -29.7, -27.1], "PW6B95-D3(BJ)": [-39.3, -33.7, -30.0, -27.4], "PBE0-D3(BJ)": [-41.1, -35.1, -31.2, -28.4], "r²SCAN-D4": [-36.5, -31.5, -28.2, -25.9], "CCSD(T)": [-35.9, -31.0, -27.8, -25.5], "range": [5.2, 4.1, 3.4, 2.9]}, "ωB97M-V_log10_chance_per_collision": [-29.3, -23.9, -20.3, -17.8], "ωB97M-V_limited_at_300_°C_by": "a saddle", "ωB97M-V_tunnelling_factor_at_the_highest_saddle": [1.4, 1.2, 1.1, 1.1]}, "doubts": ["N2O's saddles are easily missed. In 49 such reactions of carbonyls, half as many tries again raised three rates (6%) by two to six powers of ten, so a far faster path may exist.", "Some of these results are doubtful; see the notes after them."], "notes_on_the_results": {"doubts": ["In ωB97X-D3(BJ) RhO(CH2CHCH2)(CO)2 has a singlet form at least 250 kJ/mol lower, in which a new C–O bond has formed, so it may not last.", "On the potential the singlet saddle's descent towards the products stops in a strained form, about 147 kJ/mol over them. The way between the two wasn't sought, so the barrier may be higher."]}, "run_times": ["search over shapes, conformers and spins, with the learned potential OrbMol-v2, 4 runs (2 to 14 atoms): 12 to 126 s each on 4 vCPUs (AMD EPYC, Intel Xeon).", "ωB97X-D3(BJ) relaxations and vibrations, and single points in four functionals, in PySCF (13 atoms): 844 s on 8 vCPUs (Intel Xeon).", "ωB97X-D3(BJ) relaxations and vibrations, and single points in four functionals, in PySCF, 2 runs (2 to 3 atoms): 9 to 39 s each on 4 vCPUs (AMD EPYC).", "ωB97X-D3(BJ) relaxations and vibrations, and single points in four functionals, in PySCF (14 atoms): 4,775 s on 16 vCPUs (Intel Xeon).", "search for a reaction's path, with the learned potential OrbMol-v2, 3 runs (16 atoms): 1,127 to 1,374 s each on 16 vCPUs (AMD EPYC).", "ωB97X-D3(BJ) saddle search and vibrations, and single points in four functionals, in PySCF (16 atoms): 1,966 s on 8 vCPUs (AMD EPYC).", "CCSD(T) in a triple-zeta basis, and MP2 in that and a quadruple-zeta one, in PySCF, 2 runs (14 to 16 atoms): 2,907 to 7,143 s each on 32 vCPUs (AMD EPYC).", "CCSD(T) in a triple-zeta basis, and MP2 in that and a quadruple-zeta one, in PySCF (13 atoms): 2,794 s on 16 vCPUs (AMD EPYC).", "CCSD(T) in a triple-zeta basis, and MP2 in that and a quadruple-zeta one, in PySCF, 2 runs (2 to 3 atoms): 11 to 19 s each on 4 vCPUs (AMD EPYC)."]}